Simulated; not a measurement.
{"formula": "Mo2Mn6P3", "space_group": "Pmmn", "property": "Bader charges", "method": {"name": "r²SCAN, with Bader's analysis of the density", "program": "our DFT code", "known_error": "In our tests on over 100 crystals, our DFT code's and VASP's mean charges of an element differed by 0.01 e in the median, and by about 0.3 e at most, in perchlorates, where our DFT code's match a calculation with all the electrons."}, "notes": ["Sites are numbered by element in the order of the structure's list, and are given only where an element's atoms differ by 0.05 e or more.", "A Bader charge is not an oxidation state: in a salt it's usually smaller, and in an alloy it also counts how the atoms share the space.", "Our own script averages the atoms' charges, and gives any maximum of the density on a bond between two like atoms of a non-metal or metalloid to those atoms.", "Electrons between the atoms, as in an electride, count as an atom's unless the density has a maximum there.", "The remaining notes are on the crystal's structure and ground state.", "r²SCAN can give a metal moments that are too large, or that the real one lacks, and can choose the wrong order.", "r²SCAN's large moments on Mn made several metals' volumes over 5% too large in our tests."], "values": {"mean_charges_e": {"Mo": 0.6, "Mn": 0.42, "P": -1.24}, "charges_of_unlike_sites_e": {"Mn1": 0.73, "Mn2": 0.48, "Mn3": 0.28, "Mn4": 0.38}, "mean_basin_volumes_Å3": {"Mo": 14.6, "Mn": 10.9, "P": 15.2}}, "structure": {"origin_choice": 2, "cell": {"a": 3.437, "b": 13.306, "c": 6.135}, "sites": [["Mo", "4e", 0.25, 0.0782, 0.1116], ["Mn", "2a", 0.25, 0.25, 0.7324], ["Mn", "2b", 0.25, 0.75, 0.9357], ["Mn", "4e", 0.25, 0.0327, 0.6401], ["Mn", "4e", 0.25, 0.6503, 0.5499], ["P", "2a", 0.25, 0.25, 0.3104], ["P", "4e", 0.25, 0.6149, 0.1705]], "relaxed_in": "r²SCAN", "starting_structure": "a guess, made by putting other elements into another crystal's structure, and relaxing or resizing it with learned potentials"}, "ground_state": {"method": "r²SCAN", "program": "our DFT code", "energy_above_hull_meV_per_atom": 33, "magnetic_order": "antiferromagnetic"}, "run_times": {"this_property": ["Our DFT code, r²SCAN single point with Bader charges (22 atoms, 360 k-points, spin-polarised): 4.7 min on 16 vCPUs (Intel Xeon)."]}}